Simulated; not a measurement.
{"material": "Pm-3n Nb₃Te(110) on F-43m AlP(110)", "family": "metals on semiconductors and insulators", "design": {"substrate": "AlP", "film": "Nb3Te", "fit": 1}, "method": "One abrupt interface between two stoichiometric slabs in vacuum, at 0 K, with the film strained to the substrate. Indices are on the axes of each space group's standard setting. Each crystal was relaxed beforehand in r²SCAN+rVV10 in VASP. The learned potential PET-MAD ranked its faces and endings, and with D3 chose the arrangement, and but for magnetic metals and some other magnets set the film's thinning and inner displacements and each slab's far face, which DFT holds as they are. r²SCAN+rVV10 in our DFT code (PAW, 480 eV, dipole correction) relaxed up to 6 Å on each side of the interface, and the same atoms of each slab alone, for up to three pairs of endings. The values are those of the pair with the highest work of separation less the cost of its two cuts, which is the potential's less what the bare slabs gain in DFT. Band edges are those of the unstrained bulk crystals in HSE06, plus any spin–orbit shift from r²SCAN in VASP, lined up by the atoms' potentials in each slab's middle, and followed to the interface along any field there.", "check_against_measurements": {"summary": "The barriers were compared with published measurements on 249 pairs, whatever face was measured and with a pair's two barriers related by its measured gap, and were 0.45 eV off for electrons and 0.53 for holes (root mean square), with the largest misses on wide gaps. Their differences between two substrates under one metal beat predicting none, though for electrons only narrowly without the gaps of over 5 eV, but those between two metals on one substrate didn't: they were 0.44 eV off against 0.38, though 70% of those measured at 0.2 eV or more had the right sign. The works were compared with those of 62 pairs, mostly from liquid drops on ceramics or glass and then raised by 28% (the median by which the solid metals' calculated surface energies exceed their liquids' measured surface tensions), and were 0.76 J/m² too high on average, most of all on nitrides, SiC and diamond, and their differences were worse than predicting none (1.04 against 0.54 J/m²). The dipole is unchecked. Where two metals' barriers were calculated to differ by 0.65 eV or more, the measured difference was typically a third of that, so a ranking of metals is the calculation's, and may not hold in real contacts. The 25 electron barriers that were calculated at 0.6 eV or less, with 1.5 eV or more for holes, were 0.5 eV too low on average. About a fifth of the library was added after this comparison: most of its magnets, ordered alloys and semimetals, every crystal of over 24 atoms, and those with Pr, Nd or a noble gas. Eleven electron barriers with those metals, seven of them Cr's, were then 0.77 eV off, or 0.43 without Cr on BN, which was 2.2 eV too low. Three more were stopped unfinished.", "properties": {"electron barrier": {"bar": "missed, with an error in a change of substrate of 0.63 eV, against a bar of 0.40 and 1.31 for predicting no change", "least_change_taken_as_resolved": "0.65 eV"}, "hole barrier": {"bar": "missed, with an error in a change of substrate of 0.80 eV, against a bar of 0.40 and 1.71 for predicting no change", "least_change_taken_as_resolved": "0.8 eV"}}, "failed": {"a barrier's change between two metals on one substrate": "an error of 0.44 eV, against a bar of 0.40 and 0.38 for predicting no change", "work of separation": "an error in a change of 1.04 J/m², against a bar of 0.45 and 0.54 for predicting no change"}}, "known_limit": "Against measurements of liquid metals on crystals with a gap, this method's works of separation did worse than predicting no change. They are those of ideal, clean faces, and can be many times the measured ones, above all on diamond, SiC and nitrides. Our DFT code often warns that a k-mesh, which is shifted off Γ, lacks the crystal's symmetry. For 107 bulk crystals with that warning, the HSE06 gaps were within 0.1 eV of VASP's. Its effect on the slabs is untested.", "warnings": ["Nothing tests how far the two crystals would react in time, or whether this interface could be grown. Other faces, endings or oxygen contents can give very different values."], "caution": "Some of these results are doubtful; see the notes after them.", "substrate": {"formula": "AlP", "space_group": "F-43m", "lattice_lengths_A": [5.464, 5.464, 5.464], "face": "(110)", "cells_in_the_ending": 1, "outer_planes_before_relaxing": "AlP, AlP at 1.9 Å", "on_the_relaxed_bare_face": "each element's outermost atom lies at a depth of 0.0 Å for P and 0.6 Å for Al", "hse06_gap_eV": 2.27, "r2scan_rvv10_gap_without_spin_orbit_coupling_eV": 1.86, "spin_orbit_coupling_included": false, "bare_ionisation_energy_eV": 6.28, "bare_electron_affinity_eV": 4.02}, "film": {"formula": "Nb3Te", "space_group": "Pm-3n", "lattice_lengths_A": [5.254, 5.254, 5.254], "face": "(110)", "cells_in_the_ending": 1, "outer_planes_before_relaxing": "Nb₂, Nb₂ at 0.9 Å, Nb₂ at 1.9 Å, Te₂ at 2.8 Å", "on_the_relaxed_bare_face": "each element's outermost atom lies at a depth of 0.0 Å for Nb and 2.6 Å for Te", "note": "The lattice lengths are the unstrained crystal's, and the bare levels the strained film's.", "bare_work_function_eV": 3.56}, "fit": "1 cell of Nb₃Te(110) on 2 of AlP(110), with [001] along [001], in 42.2 Å² and 72 atoms; the film is strained by +4.0% and +4.0% in the plane and −2.5% along its normal", "values": {"electron_barrier_eV": 0.66, "hole_barrier_eV": 1.6, "work_of_separation_J_per_m2": 3.6, "shortest_distance_across_A": 2.46, "interface_dipole_eV": -1.13}, "standard_errors": {}, "definitions": {"electron_barrier_eV": "The substrate's conduction edge less the Fermi level.", "hole_barrier_eV": "The Fermi level less the substrate's valence edge.", "work_of_separation_J_per_m2": "The energy to part the interface into two relaxed slabs, with the film still strained.", "shortest_distance_across_A": "The shortest distance between an atom of the substrate and one of the film.", "interface_dipole_eV": "How far joining raises the film's levels against the substrate's, from where a common vacuum level puts them."}, "search": ["the learned potential PET-MAD, with D3's dispersion, relaxed 30 placings of 3 pairs of endings, and has a work of separation of 3.84 J/m² for this one", "AlP ends, before relaxing and in one cell of its face, in AlP, AlP at 1.9 Å", "Nb₃Te ends, before relaxing and in one cell of its face, in Nb₂, Nb₂ at 0.9 Å, Nb₂ at 1.9 Å, Te₂ at 2.8 Å"], "other_endings": [], "bonding": "shortest distance across 2.46 Å (Nb–P, the film's atom first); contacts within 1.17 times their covalent radii and 0.7 Å of both atoms' shortest: Nb–P 23.7 per nm² at 2.46–2.90 Å, Nb–Al 23.7 per nm² at 2.67–3.10 Å", "structure": {"cell_A": [[0.0, 5.464, 0.0], [-7.727, 0.0, 0.0], [0.0, 0.0, 46.08]], "symbols": "Al P Al P Al P Al P Al P Al P Al P Al P Al P Al P Al P Al P Al P Al P Al P Al P Al P Al P Al P Al P Te Te Nb Nb Nb Nb Nb Nb Te Te Nb Nb Nb Nb Nb Nb Te Te Nb Nb Nb Nb Nb Nb Te Te Nb Nb Nb Nb Nb Nb", "substrate_atoms": 40, "positions_from_the_learned_potential_A": [[-1.94, 2.33, 7.64], [-3.87, 1.22, 7.03], [-3.86, 0.0, 9.06], [-1.93, 4.1, 9.15], [-1.93, 2.72, 11.09], [-3.86, 1.34, 11.05], [-3.86, 0.0, 13.0], [-1.93, 4.1, 13.0], [-1.93, 2.73, 14.93], [-3.86, 1.37, 14.93], [-3.86, 0.0, 16.86], [-1.93, 4.1, 16.86], [-1.93, 2.73, 18.79], [-3.86, 1.37, 18.79], [-3.92, 5.39, 20.64], [-1.9, 4.21, 20.59], [-1.98, 2.93, 22.48], [-3.79, 1.35, 22.48], [-4.47, 1.06, 24.83], [-3.07, 3.91, 24.37], [-5.8, 2.33, 7.64], [-0.0, 1.22, 7.03], [-0.0, 0.0, 9.06], [-5.8, 4.1, 9.15], [-5.79, 2.72, 11.09], [-7.73, 1.34, 11.05], [0.0, 0.0, 13.0], [-5.8, 4.1, 13.0], [-5.8, 2.73, 14.93], [0.0, 1.37, 14.93], [0.0, 0.0, 16.86], [-5.8, 4.1, 16.86], [-5.8, 2.73, 18.79], [0.0, 1.37, 18.79], [-7.66, 0.04, 20.74], [-5.82, 4.01, 20.84], [-5.73, 2.83, 23.0], [-0.07, 1.42, 22.69], [-1.93, 0.61, 23.97], [-0.14, 3.91, 25.16], [-0.43, 3.82, 39.04], [-4.26, 1.08, 39.05], [-1.29, 1.09, 38.13], [-3.4, 3.82, 38.14], [-6.21, 5.19, 37.22], [-6.21, 2.46, 37.22], [-3.22, 1.1, 36.37], [-1.47, 3.82, 36.37], [-4.28, 3.82, 35.45], [-0.41, 1.09, 35.45], [-5.26, 1.09, 34.61], [-7.16, 3.82, 34.61], [-2.34, 5.19, 33.66], [-2.34, 2.46, 33.66], [-7.16, 1.09, 32.73], [-5.26, 3.82, 32.73], [-0.42, 3.82, 31.85], [-4.28, 1.09, 31.85], [-1.39, 1.09, 30.96], [-3.3, 3.82, 30.97], [-6.19, 5.19, 30.07], [-6.19, 2.45, 30.07], [-3.3, 1.09, 29.1], [-1.4, 3.82, 29.14], [-4.22, 3.8, 28.19], [-0.4, 1.1, 28.24], [-5.33, 1.11, 27.34], [-7.11, 3.83, 27.5], [-2.26, 5.18, 26.45], [-2.24, 2.45, 26.33], [-7.32, 1.14, 25.38], [-5.26, 3.82, 25.52]], "relaxed_positions_A": [[-1.94, 2.33, 7.64], [-3.87, 1.22, 7.03], [-3.86, 0.0, 9.06], [-1.93, 4.1, 9.15], [-1.93, 2.72, 11.09], [-3.86, 1.34, 11.05], [-3.86, 0.0, 13.0], [-1.93, 4.1, 13.0], [-1.93, 2.73, 14.93], [-3.86, 1.37, 14.93], [-3.86, 0.0, 16.86], [-1.93, 4.1, 16.86], [-1.93, 2.73, 18.79], [-3.86, 1.37, 18.79], [-3.92, 5.4, 20.67], [-1.9, 4.2, 20.61], [-1.96, 2.9, 22.51], [-3.78, 1.35, 22.52], [-4.44, 1.02, 24.84], [-3.08, 3.93, 24.38], [-5.8, 2.33, 7.64], [-0.0, 1.22, 7.03], [-0.0, 0.0, 9.06], [-5.8, 4.1, 9.15], [-5.79, 2.72, 11.09], [-7.73, 1.34, 11.05], [0.0, 0.0, 13.0], [-5.8, 4.1, 13.0], [-5.8, 2.73, 14.93], [0.0, 1.37, 14.93], [0.0, 0.0, 16.86], [-5.8, 4.1, 16.86], [-5.8, 2.73, 18.79], [0.0, 1.37, 18.79], [-7.66, 0.04, 20.75], [-5.82, 4.02, 20.83], [-5.75, 2.86, 23.01], [-0.04, 1.43, 22.69], [-1.87, 0.55, 23.98], [-0.11, 3.88, 25.09], [-0.45, 3.83, 39.06], [-4.28, 1.09, 39.07], [-1.31, 1.1, 38.15], [-3.42, 3.83, 38.16], [-6.23, 5.2, 37.24], [-6.23, 2.47, 37.24], [-3.24, 1.11, 36.39], [-1.49, 3.83, 36.39], [-4.3, 3.84, 35.47], [-0.43, 1.1, 35.47], [-5.28, 1.1, 34.63], [-7.18, 3.83, 34.63], [-2.36, 5.2, 33.68], [-2.36, 2.47, 33.68], [-7.18, 1.1, 32.75], [-5.28, 3.84, 32.75], [-0.43, 3.83, 31.87], [-4.3, 1.1, 31.87], [-1.41, 1.1, 30.98], [-3.32, 3.83, 30.99], [-6.23, 5.2, 30.07], [-6.23, 2.46, 30.08], [-3.3, 1.1, 29.12], [-1.43, 3.83, 29.13], [-4.28, 3.81, 28.24], [-0.4, 1.12, 28.26], [-5.34, 1.1, 27.35], [-7.14, 3.86, 27.47], [-2.3, 5.19, 26.48], [-2.29, 2.47, 26.37], [-7.31, 1.09, 25.45], [-5.23, 3.8, 25.56]], "largest_force_eV_per_A": 0.035}, "notes_on_the_results": {"warnings": ["The joined cell has rearranged, moving an atom of P in AlP by 2.1 Å, and another search could end elsewhere.", "The crystals have begun to react or mix, and the values include that. These atoms have lost at least half of their shortest bonds to their own crystal, and are bonded to the other: 1 P of AlP (from Al to Nb)."]}, "run_times": ["structure search with the learned potential PET-MAD and D3 (72 atoms): 176 s on 16 vCPUs (AMD EPYC).", "r²SCAN+rVV10 potentials and edges of a bulk crystal in our DFT code (2 atoms): 12 s on 16 vCPUs (AMD EPYC).", "HSE06 band edges of a bulk crystal in our DFT code (2 atoms): 4 s on 16 vCPUs (AMD EPYC).", "r²SCAN+rVV10 relaxation of a slab in our DFT code, 3 runs (32 to 72 atoms): 44 to 118 s each on 16 vCPUs (AMD EPYC, Intel Xeon).", "r²SCAN+rVV10 single point of a slab in our DFT code, 3 runs (32 to 72 atoms): 48 to 91 s each on 16 vCPUs (Intel Xeon)."]}